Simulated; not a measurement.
{"material": "I4/mmm TiAl₃(101) on P6₃/mmc MnTe(0001)", "family": "metals on semiconductors and insulators", "design": {"substrate": "MnTe", "film": "TiAl3", "fit": 1}, "method": "One abrupt interface between two stoichiometric slabs in vacuum, at 0 K, with the film strained to the substrate. Indices are on the axes of each space group's standard setting. Each crystal was relaxed beforehand in r²SCAN+rVV10 in VASP. The learned potential PET-MAD ranked its faces and endings, and with D3 chose the arrangement, and but for magnetic metals and some other magnets set the film's thinning and inner displacements and each slab's far face, which DFT holds as they are. r²SCAN+rVV10 in our DFT code (PAW, 480 eV, dipole correction) relaxed up to 6 Å on each side of the interface, and the same atoms of each slab alone, for up to three pairs of endings. The values are those of the pair with the highest work of separation less the cost of its two cuts, which is the potential's less what the bare slabs gain in DFT. Band edges are those of the unstrained bulk crystals in HSE06, plus any spin–orbit shift from r²SCAN in VASP, lined up by the atoms' potentials in each slab's middle, and followed to the interface along any field there.", "check_against_measurements": {"summary": "The barriers were compared with published measurements on 249 pairs, whatever face was measured and with a pair's two barriers related by its measured gap, and were 0.45 eV off for electrons and 0.53 for holes (root mean square), with the largest misses on wide gaps. Their differences between two substrates under one metal beat predicting none, though for electrons only narrowly without the gaps of over 5 eV, but those between two metals on one substrate didn't: they were 0.44 eV off against 0.38, though 70% of those measured at 0.2 eV or more had the right sign. The works were compared with those of 62 pairs, mostly from liquid drops on ceramics or glass and then raised by 28% (the median by which the solid metals' calculated surface energies exceed their liquids' measured surface tensions), and were 0.76 J/m² too high on average, most of all on nitrides, SiC and diamond, and their differences were worse than predicting none (1.04 against 0.54 J/m²). The dipole is unchecked. Where two metals' barriers were calculated to differ by 0.65 eV or more, the measured difference was typically a third of that, so a ranking of metals is the calculation's, and may not hold in real contacts. The 25 electron barriers that were calculated at 0.6 eV or less, with 1.5 eV or more for holes, were 0.5 eV too low on average. About a fifth of the library was added after this comparison: most of its magnets, ordered alloys and semimetals, every crystal of over 24 atoms, and those with Pr, Nd or a noble gas. Eleven electron barriers with those metals, seven of them Cr's, were then 0.77 eV off, or 0.43 without Cr on BN, which was 2.2 eV too low. Three more were stopped unfinished.", "properties": {"electron barrier": {"bar": "missed, with an error in a change of substrate of 0.63 eV, against a bar of 0.40 and 1.31 for predicting no change", "least_change_taken_as_resolved": "0.65 eV"}, "hole barrier": {"bar": "missed, with an error in a change of substrate of 0.80 eV, against a bar of 0.40 and 1.71 for predicting no change", "least_change_taken_as_resolved": "0.8 eV"}}, "failed": {"a barrier's change between two metals on one substrate": "an error of 0.44 eV, against a bar of 0.40 and 0.38 for predicting no change", "work of separation": "an error in a change of 1.04 J/m², against a bar of 0.45 and 0.54 for predicting no change"}}, "known_limit": "Against measurements of liquid metals on crystals with a gap, this method's works of separation did worse than predicting no change. They are those of ideal, clean faces, and can be many times the measured ones, above all on diamond, SiC and nitrides.", "warnings": ["HSE06 can miss a magnet's gap by over 1 eV. It makes those of iron(III)'s and chromium(III)'s oxides too wide, and those of manganese(II)'s compounds too narrow.", "Nothing tests how far the two crystals would react in time, or whether this interface could be grown. Other faces, endings or oxygen contents can give very different values."], "caution": "Some of these results are doubtful; see the notes after them.", "substrate": {"formula": "MnTe", "space_group": "P6_3/mmc", "lattice_lengths_A": [4.113, 4.113, 6.571], "face": "(0001)", "cells_in_the_ending": 2, "outer_planes_before_relaxing": "Te, Mn₂ at 1.6 Å", "on_the_relaxed_bare_face": "each element's outermost atom lies at a depth of 0.0 Å for Te and 1.5 Å for Mn", "space_group_note": "The group is that without the spins. The cell was relaxed in a magnetic order of lower symmetry.", "hse06_gap_eV": 1.07, "r2scan_rvv10_gap_without_spin_orbit_coupling_eV": 0.75, "spin_orbit_coupling_included": true, "bare_ionisation_energy_eV": 5.46, "bare_electron_affinity_eV": 4.39}, "film": {"formula": "TiAl3", "space_group": "I4/mmm", "lattice_lengths_A": [3.816, 3.816, 8.548], "face": "(101)", "cells_in_the_ending": 1, "outer_planes_before_relaxing": "Al, Ti at 0.9 Å, Al at 1.7 Å, Al at 2.6 Å", "on_the_relaxed_bare_face": "each element's outermost atom lies at a depth of 0.0 Å for Al and 0.8 Å for Ti", "note": "The lattice lengths are the unstrained crystal's, and the bare levels the strained film's.", "bare_work_function_eV": 4.49}, "fit": "5 cells of TiAl₃(101) on 6 of MnTe(0001), with [1-3-1] along [01-10], in 87.9 Å² and 164 atoms; the film is strained by +2.2% and −3.7% in the plane and +0.7% along its normal", "values": {"electron_barrier_eV": 0.91, "hole_barrier_eV": 0.16, "work_of_separation_J_per_m2": 1.61, "shortest_distance_across_A": 2.6, "interface_dipole_eV": -0.81}, "standard_errors": {}, "definitions": {"electron_barrier_eV": "The substrate's conduction edge less the Fermi level.", "hole_barrier_eV": "The Fermi level less the substrate's valence edge.", "work_of_separation_J_per_m2": "The energy to part the interface into two relaxed slabs, with the film still strained.", "shortest_distance_across_A": "The shortest distance between an atom of the substrate and one of the film.", "interface_dipole_eV": "How far joining raises the film's levels against the substrate's, from where a common vacuum level puts them."}, "search": ["the learned potential PET-MAD, with D3's dispersion, relaxed 32 placings of 2 pairs of endings, and has a work of separation of 1.28 J/m² for this one", "MnTe(0001) is made neutral by a partly filled outer plane, and ends, before relaxing and in 2 cells of its face, in Te, Mn₂ at 1.6 Å", "TiAl₃ ends, before relaxing and in one cell of its face, in Al, Ti at 0.9 Å, Al at 1.7 Å, Al at 2.6 Å", "the potential has no spin, and was given Mg in place of Mn"], "other_endings": ["in the same DFT with TiAl₃ ending in Al, Al at 0.9 Å, Ti at 1.7 Å, Al at 2.6 Å, which ranks 0.35 J/m² behind: electron barrier 0.81 eV, hole barrier 0.25 eV, dipole −1.18 eV and work of separation 1.27 J/m², with a bare work function of 4.02 eV for TiAl₃ and Al–Mn nearest across (its joined cell's furthest atom, of Te, moved 3.42 Å; less sure, for a field in a slab, states deep in a bare slab's gap, a rearranged joined cell and an unsettled relaxation)"], "bonding": "shortest distance across 2.60 Å (Al–Te, the film's atom first); contacts within 1.17 times their covalent radii and 0.7 Å of both atoms' shortest: Al–Te 4.6 per nm² at 2.60–3.00 Å, Ti–Mn 5.7 per nm² at 2.72–3.36 Å, Ti–Te 6.8 per nm² at 2.76–2.93 Å, Al–Mn 9.1 per nm² at 2.78–2.96 Å", "magnetism": ["bulk MnTe is antiferromagnetic, with 4.3 µB on Mn, which came lowest from 6 collinear starts in VASP's r²SCAN before it was relaxed, by 33 meV for each magnetic atom; longer and non-collinear orders weren't tried, and the real crystal's may differ", "in our DFT code's spheres, which differ from VASP's, its magnetic atoms nearest the interface have 4.0 µB on Mn, against 4.3 µB on Mn at the bare face; inside the slab they have 4.4 µB on Mn", "MnTe's cells are counted as magnetic ones, and its slab's moments needn't cancel", "MnTe's spin–orbit shifts are for one arbitrary direction of its spins", "with spins started as in the bulk, the joined cell has 26.2 µB, and its parts 30.0"], "moments_of_the_structures_atoms_bohr_magnetons": [-0.0, 4.37, 4.45, -0.02, 0.03, -4.35, -4.42, 0.0, -0.0, 4.36, 4.36, 0.0, 0.0, -4.35, -4.35, -0.0, -0.0, 4.36, 4.36, 0.01, -0.0, -4.42, -4.35, 0.01, 0.0, 4.37, 4.27, -0.02, -0.0, 4.37, 4.45, -0.02, 0.03, -4.35, -4.42, 0.0, -0.0, 4.36, 4.36, 0.0, 0.0, -4.35, -4.35, -0.0, -0.0, 4.35, 4.35, 0.01, -0.0, -4.34, -4.29, 0.01, -0.0, 4.2, 4.29, 0.0, -0.0, 4.37, 4.45, -0.02, 0.03, -4.35, -4.42, 0.0, -0.0, 4.36, 4.36, 0.0, 0.0, -4.35, -4.35, -0.0, -0.0, 4.35, 4.36, 0.01, 0.01, -4.38, -4.38, 0.01, 0.01, 4.17, 4.05, 0.01, 0.0, 0.0, 0.01, 0.0, 0.0, 0.0, 0.01, 0.0, -0.0, 0.0, -0.0, -0.0, 0.0, -0.01, -0.43, -0.01, 0.0, -0.0, -0.0, -0.0, 0.0, 0.0, 0.03, -0.0, -0.0, -0.0, -0.01, 0.0, 0.01, 0.0, -0.11, -0.07, -0.0, 0.0, -0.0, -0.0, 0.0, -0.0, 0.0, 0.0, -0.0, 0.0, 0.03, 0.0, 0.0, 0.01, -0.26, -0.05, -0.0, 0.0, 0.01, 0.0, 0.0, -0.0, 0.0, -0.0, -0.0, -0.0, 0.03, 0.0, 0.0, 0.0, -0.33, -0.01, 0.0, -0.0, -0.0, 0.0, 0.0, -0.0, 0.02, -0.0, -0.0, -0.0, 0.02, 0.0, -0.01, 0.01, 0.06, -0.04], "structure": {"cell_A": [[-6.169, -3.562, 0.0], [6.169, -10.685, 0.0], [0.0, 0.0, 51.2]], "symbols": "Te Mn Mn Te Te Mn Mn Te Te Mn Mn Te Te Mn Mn Te Te Mn Mn Te Te Mn Mn Te Te Mn Mn Te Te Mn Mn Te Te Mn Mn Te Te Mn Mn Te Te Mn Mn Te Te Mn Mn Te Te Mn Mn Te Te Mn Mn Te Te Mn Mn Te Te Mn Mn Te Te Mn Mn Te Te Mn Mn Te Te Mn Mn Te Te Mn Mn Te Te Mn Mn Te Al Al Ti Al Al Al Ti Al Al Al Ti Al Al Al Ti Al Al Al Ti Al Al Al Ti Al Al Al Ti Al Al Al Ti Al Al Al Ti Al Al Al Ti Al Al Al Ti Al Al Al Ti Al Al Al Ti Al Al Al Ti Al Al Al Ti Al Al Al Ti Al Al Al Ti Al Al Al Ti Al Al Al Ti Al Al Al Ti Al", "substrate_atoms": 84, "positions_from_the_learned_potential_A": [[-0.29, -9.66, 6.85], [-1.84, -10.56, 8.85], [-0.41, -7.35, 8.4], [0.02, -4.73, 10.06], [-2.06, -8.31, 10.58], [4.02, -7.17, 12.13], [0.09, -7.06, 12.0], [2.06, -5.94, 13.8], [0.0, -9.5, 13.8], [4.11, -7.12, 15.44], [0.0, -7.12, 15.44], [0.0, -4.75, 17.09], [-2.06, -8.31, 17.09], [4.11, -7.12, 18.73], [0.0, -7.12, 18.73], [2.06, -5.94, 20.37], [0.0, -9.5, 20.37], [4.11, -7.12, 22.01], [0.0, -7.12, 22.01], [0.0, -4.75, 23.66], [-2.06, -8.31, 23.66], [-2.06, -10.65, 25.4], [0.02, -7.16, 25.4], [2.19, -6.05, 27.33], [0.02, -9.51, 27.04], [-1.85, -10.73, 29.11], [1.18, -8.08, 29.11], [-0.51, -5.97, 30.2], [-2.34, -6.1, 6.85], [-3.9, -7.0, 8.85], [-2.47, -3.79, 8.4], [4.14, -11.86, 10.06], [-4.12, -4.75, 10.58], [1.96, -3.61, 12.13], [-1.96, -3.5, 12.0], [0.0, -2.37, 13.8], [-2.06, -5.94, 13.8], [2.06, -3.56, 15.44], [-2.06, -3.56, 15.44], [-2.06, -1.19, 17.09], [-4.11, -4.75, 17.09], [2.06, -3.56, 18.73], [-2.06, -3.56, 18.73], [0.0, -2.37, 20.37], [-2.06, -5.94, 20.37], [2.06, -3.56, 22.01], [-2.06, -3.56, 22.01], [-2.06, -1.19, 23.66], [-4.11, -4.75, 23.66], [2.04, -3.55, 25.37], [-2.05, -3.54, 25.29], [0.03, -2.42, 27.01], [-2.04, -5.98, 26.88], [-2.77, -7.66, 28.96], [-1.89, -3.69, 28.55], [-4.3, -5.56, 30.14], [1.77, -13.22, 6.85], [0.22, -14.12, 8.85], [1.64, -10.92, 8.4], [2.08, -8.29, 10.06], [-0.0, -11.87, 10.58], [6.08, -10.74, 12.13], [2.15, -10.62, 12.0], [4.11, -9.5, 13.8], [2.06, -13.06, 13.8], [0.0, 0.0, 15.44], [2.06, -10.68, 15.44], [2.06, -8.31, 17.09], [0.0, -11.87, 17.09], [0.0, 0.0, 18.73], [2.06, -10.68, 18.73], [4.11, -9.5, 20.37], [2.06, -13.06, 20.37], [0.0, 0.0, 22.01], [2.06, -10.68, 22.01], [2.06, -8.31, 23.66], [0.0, -11.87, 23.66], [-6.15, -3.57, 25.37], [2.11, -10.67, 25.49], [4.12, -9.63, 27.56], [-3.97, -2.39, 27.02], [-5.8, -3.58, 28.59], [4.02, -11.23, 30.16], [0.76, -11.47, 30.08], [4.65, -8.56, 44.35], [0.07, -14.17, 43.61], [-1.99, -1.43, 42.74], [4.54, -9.42, 41.83], [-0.03, -1.01, 40.98], [0.32, -12.55, 40.11], [4.4, -10.56, 39.24], [-1.4, -11.42, 38.37], [0.18, -13.71, 37.49], [4.24, -11.71, 36.62], [4.6, -9.02, 35.76], [0.05, -0.62, 34.87], [0.38, -12.19, 34.06], [4.38, -10.18, 33.11], [2.28, -11.76, 32.36], [0.23, -13.53, 31.56], [2.18, -12.84, 44.35], [-2.4, -4.2, 43.61], [-4.46, -5.7, 42.74], [-4.09, -3.01, 41.83], [-2.5, -5.29, 40.98], [-2.15, -2.58, 40.11], [-4.24, -4.15, 39.24], [2.3, -12.14, 38.37], [-2.29, -3.74, 37.49], [-4.4, -5.3, 36.62], [-4.02, -2.61, 35.76], [-2.41, -4.91, 34.91], [-2.05, -2.17, 34.03], [-4.13, -3.79, 33.17], [-0.06, -1.83, 32.22], [-2.26, -3.22, 31.44], [-2.75, -7.14, 44.35], [-1.16, -9.19, 43.61], [2.95, -7.12, 42.74], [-2.86, -7.99, 41.83], [-1.27, -10.27, 40.98], [-0.91, -7.56, 40.11], [3.16, -5.57, 39.24], [-2.63, -6.44, 38.37], [-1.05, -8.73, 37.49], [3.01, -6.73, 36.61], [-2.78, -7.6, 35.74], [-1.16, -9.9, 34.88], [-0.82, -7.21, 33.99], [-2.91, -8.81, 33.14], [1.14, -6.84, 32.22], [-1.09, -8.51, 31.33], [-0.28, -2.86, 44.35], [1.3, -4.91, 43.61], [-0.75, -6.41, 42.74], [-0.39, -3.72, 41.83], [1.2, -6.0, 40.98], [1.56, -3.29, 40.11], [-0.54, -4.86, 39.24], [-0.17, -2.16, 38.37], [1.41, -4.45, 37.49], [-0.69, -6.02, 36.62], [-0.32, -3.32, 35.76], [1.28, -5.61, 34.85], [1.66, -2.9, 34.02], [-0.55, -4.43, 33.16], [-2.52, -6.09, 32.23], [1.49, -4.2, 31.6], [0.95, -7.85, 44.35], [2.54, -9.9, 43.61], [0.48, -11.4, 42.74], [0.84, -8.71, 41.83], [2.43, -10.99, 40.98], [2.79, -8.27, 40.11], [0.69, -9.85, 39.24], [1.07, -7.15, 38.37], [2.65, -9.44, 37.49], [0.53, -11.0, 36.64], [0.92, -8.3, 35.74], [2.5, -10.59, 34.9], [2.89, -7.91, 33.98], [0.77, -9.46, 33.11], [-1.23, -11.1, 32.22], [2.75, -8.94, 31.41]], "relaxed_positions_A": [[-0.29, -9.66, 6.85], [-1.84, -10.56, 8.85], [-0.41, -7.35, 8.4], [0.02, -4.73, 10.06], [-2.06, -8.31, 10.58], [4.02, -7.17, 12.13], [0.09, -7.06, 12.0], [2.06, -5.94, 13.8], [0.0, -9.5, 13.8], [4.11, -7.12, 15.44], [0.0, -7.12, 15.44], [0.0, -4.75, 17.09], [-2.06, -8.31, 17.09], [4.11, -7.12, 18.73], [0.0, -7.12, 18.73], [2.06, -5.94, 20.37], [0.0, -9.5, 20.37], [4.11, -7.12, 22.01], [0.0, -7.12, 22.01], [0.0, -4.75, 23.66], [-2.06, -8.31, 23.66], [-2.04, -10.64, 25.41], [0.01, -7.15, 25.34], [2.29, -6.02, 27.35], [0.1, -9.45, 26.96], [-1.9, -10.72, 29.07], [1.12, -8.01, 29.09], [-0.47, -5.92, 30.0], [-2.34, -6.1, 6.85], [-3.9, -7.0, 8.85], [-2.47, -3.79, 8.4], [4.14, -11.86, 10.06], [-4.12, -4.75, 10.58], [1.96, -3.61, 12.13], [-1.96, -3.5, 12.0], [0.0, -2.37, 13.8], [-2.06, -5.94, 13.8], [2.06, -3.56, 15.44], [-2.06, -3.56, 15.44], [-2.06, -1.19, 17.09], [-4.11, -4.75, 17.09], [2.06, -3.56, 18.73], [-2.06, -3.56, 18.73], [0.0, -2.37, 20.37], [-2.06, -5.94, 20.37], [2.06, -3.56, 22.01], [-2.06, -3.56, 22.01], [-2.06, -1.19, 23.66], [-4.11, -4.75, 23.66], [2.03, -3.54, 25.33], [-2.08, -3.57, 25.25], [-0.04, -2.44, 26.9], [-2.06, -6.01, 26.83], [-2.63, -7.67, 29.06], [-1.97, -3.68, 28.44], [-4.32, -5.58, 29.92], [1.77, -13.22, 6.85], [0.22, -14.12, 8.85], [1.64, -10.92, 8.4], [2.08, -8.29, 10.06], [-0.0, -11.87, 10.58], [6.08, -10.74, 12.13], [2.15, -10.62, 12.0], [4.11, -9.5, 13.8], [2.06, -13.06, 13.8], [0.0, 0.0, 15.44], [2.06, -10.68, 15.44], [2.06, -8.31, 17.09], [0.0, -11.87, 17.09], [0.0, 0.0, 18.73], [2.06, -10.68, 18.73], [4.11, -9.5, 20.37], [2.06, -13.06, 20.37], [0.0, 0.0, 22.01], [2.06, -10.68, 22.01], [2.06, -8.31, 23.66], [0.0, -11.87, 23.66], [-6.2, -3.55, 25.39], [2.16, -10.67, 25.5], [4.15, -9.64, 27.48], [-4.02, -2.45, 26.96], [-5.9, -3.64, 28.54], [4.11, -11.18, 30.25], [0.74, -11.49, 29.9], [4.65, -8.57, 44.27], [0.07, -14.18, 43.53], [-1.99, -1.43, 42.67], [4.54, -9.43, 41.76], [-0.03, -1.02, 40.9], [0.32, -12.55, 40.03], [4.4, -10.57, 39.17], [-1.4, -11.43, 38.29], [0.18, -13.72, 37.41], [4.24, -11.72, 36.53], [4.6, -9.02, 35.66], [0.05, -0.62, 34.76], [0.39, -12.19, 33.93], [4.39, -10.18, 32.99], [2.29, -11.78, 32.17], [0.25, -13.55, 31.4], [2.18, -12.84, 44.27], [-2.4, -4.21, 43.53], [-4.46, -5.71, 42.67], [-4.09, -3.01, 41.76], [-2.5, -5.3, 40.9], [-2.15, -2.58, 40.03], [-4.24, -4.16, 39.17], [2.3, -12.14, 38.29], [-2.29, -3.75, 37.41], [-4.4, -5.31, 36.54], [-4.01, -2.62, 35.65], [-2.4, -4.92, 34.81], [-2.04, -2.16, 33.89], [-4.11, -3.79, 33.04], [-0.02, -1.85, 32.07], [-2.24, -3.2, 31.24], [-2.75, -7.15, 44.27], [-1.16, -9.19, 43.53], [2.95, -7.13, 42.67], [-2.86, -8.0, 41.76], [-1.27, -10.28, 40.9], [-0.91, -7.57, 40.03], [3.16, -5.58, 39.17], [-2.63, -6.45, 38.29], [-1.05, -8.73, 37.41], [3.0, -6.74, 36.52], [-2.78, -7.61, 35.65], [-1.17, -9.91, 34.79], [-0.83, -7.19, 33.87], [-2.9, -8.82, 33.02], [1.12, -6.84, 32.08], [-1.03, -8.52, 31.18], [-0.29, -2.87, 44.27], [1.3, -4.92, 43.53], [-0.75, -6.42, 42.67], [-0.39, -3.73, 41.76], [1.2, -6.01, 40.9], [1.56, -3.29, 40.03], [-0.54, -4.87, 39.17], [-0.17, -2.17, 38.29], [1.41, -4.46, 37.41], [-0.68, -6.04, 36.53], [-0.32, -3.32, 35.65], [1.28, -5.61, 34.74], [1.68, -2.9, 33.9], [-0.55, -4.42, 33.03], [-2.5, -6.09, 32.03], [1.5, -4.19, 31.46], [0.95, -7.86, 44.27], [2.54, -9.91, 43.53], [0.48, -11.41, 42.67], [0.84, -8.71, 41.76], [2.43, -10.99, 40.9], [2.79, -8.28, 40.03], [0.69, -9.86, 39.17], [1.07, -7.16, 38.29], [2.65, -9.45, 37.41], [0.54, -11.02, 36.55], [0.92, -8.31, 35.63], [2.51, -10.61, 34.79], [2.9, -7.9, 33.84], [0.76, -9.46, 33.01], [-1.21, -11.13, 32.06], [2.73, -8.93, 31.21]], "largest_force_eV_per_A": 0.062}, "notes_on_the_results": {"warnings": ["The slab of MnTe carries a field, by which its levels are put 0.21 eV higher at the interface than in its middle. The values are less sure for that.", "Alone, the slab of MnTe has states deep in its gap, as a face that isn't fully reconstructed does. Its bare levels, the dipole and the work may therefore be far from a real surface's, and so may the line-up where the crystals hardly bond.", "The joined cell has rearranged, moving an atom of Te in MnTe by 2.9 Å, and another search could end elsewhere."]}, "run_times": ["structure search with the learned potential PET-MAD and D3 (164 atoms): 391 s on 16 vCPUs (AMD EPYC).", "r²SCAN+rVV10 potentials and edges of a bulk crystal in our DFT code (4 atoms): 6 s on 16 vCPUs (AMD EPYC).", "HSE06 band edges of a bulk crystal in our DFT code (4 atoms): 14 s on 16 vCPUs (AMD EPYC).", "r²SCAN+rVV10 relaxation of a slab in our DFT code, 7 runs (80 to 164 atoms): 51 to 4,359 s each on 16 vCPUs (AMD EPYC, Intel Xeon).", "r²SCAN+rVV10 single point of a slab in our DFT code, 3 runs (84 to 164 atoms): 159 to 1,320 s each on 60 vCPUs (AMD EPYC, Intel Xeon).", "r²SCAN+rVV10 single point of a slab in our DFT code, 2 runs (80 atoms): 38 to 58 s each on 16 vCPUs (AMD EPYC)."]}